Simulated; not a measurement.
{"material": "Fm-3m Rh(100) on P4/nmm WO₃(001)", "family": "metals on semiconductors and insulators", "design": {"substrate": "WO3", "film": "Rh", "fit": 1}, "method": "One abrupt interface between two stoichiometric slabs in vacuum, at 0 K, with the film strained to the substrate. Indices are on the axes of each space group's standard setting. Each crystal was relaxed beforehand in r²SCAN+rVV10 in VASP. The learned potential PET-MAD ranked its faces and endings, and with D3 chose the arrangement, and but for magnetic metals and some other magnets set the film's thinning and inner displacements and each slab's far face, which DFT holds as they are. r²SCAN+rVV10 in our DFT code (PAW, 480 eV, dipole correction) relaxed up to 6 Å on each side of the interface, and the same atoms of each slab alone, for up to three pairs of endings. The values are those of the pair with the highest work of separation less the cost of its two cuts, which is the potential's less what the bare slabs gain in DFT. Band edges are those of the unstrained bulk crystals in HSE06, plus any spin–orbit shift from r²SCAN in VASP, lined up by the atoms' potentials in each slab's middle, and followed to the interface along any field there.", "check_against_measurements": {"summary": "The barriers were compared with published measurements on 249 pairs, whatever face was measured and with a pair's two barriers related by its measured gap, and were 0.45 eV off for electrons and 0.53 for holes (root mean square), with the largest misses on wide gaps. Their differences between two substrates under one metal beat predicting none, though for electrons only narrowly without the gaps of over 5 eV, but those between two metals on one substrate didn't: they were 0.44 eV off against 0.38, though 70% of those measured at 0.2 eV or more had the right sign. The works were compared with those of 62 pairs, mostly from liquid drops on ceramics or glass and then raised by 28% (the median by which the solid metals' calculated surface energies exceed their liquids' measured surface tensions), and were 0.76 J/m² too high on average, most of all on nitrides, SiC and diamond, and their differences were worse than predicting none (1.04 against 0.54 J/m²). The dipole is unchecked. Where two metals' barriers were calculated to differ by 0.65 eV or more, the measured difference was typically a third of that, so a ranking of metals is the calculation's, and may not hold in real contacts. The 25 electron barriers that were calculated at 0.6 eV or less, with 1.5 eV or more for holes, were 0.5 eV too low on average. About a fifth of the library was added after this comparison: most of its magnets, ordered alloys and semimetals, every crystal of over 24 atoms, and those with Pr, Nd or a noble gas. Eleven electron barriers with those metals, seven of them Cr's, were then 0.77 eV off, or 0.43 without Cr on BN, which was 2.2 eV too low. Three more were stopped unfinished.", "properties": {"electron barrier": {"bar": "missed, with an error in a change of substrate of 0.63 eV, against a bar of 0.40 and 1.31 for predicting no change", "least_change_taken_as_resolved": "0.65 eV"}, "hole barrier": {"bar": "missed, with an error in a change of substrate of 0.80 eV, against a bar of 0.40 and 1.71 for predicting no change", "least_change_taken_as_resolved": "0.8 eV"}}, "failed": {"a barrier's change between two metals on one substrate": "an error of 0.44 eV, against a bar of 0.40 and 0.38 for predicting no change", "work of separation": "an error in a change of 1.04 J/m², against a bar of 0.45 and 0.54 for predicting no change"}}, "known_limit": "Against measurements of liquid metals on crystals with a gap, this method's works of separation did worse than predicting no change. They are those of ideal, clean faces, and can be many times the measured ones, above all on diamond, SiC and nitrides.", "warnings": ["Nothing tests how far the two crystals would react in time, or whether this interface could be grown. Other faces, endings or oxygen contents can give very different values."], "caution": "Some of these results are doubtful; see the notes after them.", "substrate": {"formula": "WO3", "space_group": "P4/nmm", "lattice_lengths_A": [5.302, 5.302, 3.92], "face": "(001)", "cells_in_the_ending": 1, "outer_planes_before_relaxing": "O, WO₄ at 2.0 Å, W at 2.3 Å (the cut goes through a plane of O₂, and leaves it partly filled, with O)", "on_the_relaxed_bare_face": "each element's outermost atom lies at a depth of 0.0 Å for O and 1.7 Å for W", "hse06_gap_eV": 1.66, "r2scan_rvv10_gap_without_spin_orbit_coupling_eV": 0.94, "spin_orbit_coupling_included": true, "bare_ionisation_energy_eV": 8.55, "bare_electron_affinity_eV": 6.88}, "film": {"formula": "Rh", "space_group": "Fm-3m", "lattice_lengths_A": [3.795, 3.795, 3.795], "face": "(100)", "cells_in_the_ending": 1, "outer_planes_before_relaxing": "Rh, Rh at 1.9 Å", "note": "The lattice lengths are the unstrained crystal's, and the bare levels the strained film's.", "bare_work_function_eV": 5.2}, "fit": "4 cells of Rh(100) on 1 of WO₃(001), with [01-1] along [100], in 28.1 Å² and 76 atoms; the film is strained by −1.2% and −1.2% in the plane and +1.1% along its normal", "values": {"electron_barrier_eV": -0.44, "hole_barrier_eV": 2.1, "work_of_separation_J_per_m2": 1.06, "shortest_distance_across_A": 2.04, "interface_dipole_eV": -1.25}, "standard_errors": {"electron_barrier_eV": 0.44, "hole_barrier_eV": 0.44, "interface_dipole_eV": 0.44}, "definitions": {"electron_barrier_eV": "The substrate's conduction edge less the Fermi level.", "hole_barrier_eV": "The Fermi level less the substrate's valence edge.", "work_of_separation_J_per_m2": "The energy to part the interface into two relaxed slabs, with the film still strained.", "shortest_distance_across_A": "The shortest distance between an atom of the substrate and one of the film.", "interface_dipole_eV": "How far joining raises the film's levels against the substrate's, from where a common vacuum level puts them.", "standard_errors": "Rough allowances for tied endings, a field in a slab, charge in r²SCAN's bands or a semimetal's gap on the k-mesh. They aren't statistical, and leave out the method's own error."}, "search": ["the learned potential PET-MAD, with D3's dispersion, relaxed 32 placings, and has a work of separation of 1.01 J/m² for this one", "WO₃ ends, before relaxing and in one cell of its face, in O, WO₄ at 2.0 Å, W at 2.3 Å (the cut goes through a plane of O₂, and leaves it partly filled, with O)"], "other_endings": [], "bonding": "shortest distance across 2.04 Å (Rh–O, the film's atom first); contacts within 1.17 times their covalent radii and 0.7 Å of both atoms' shortest: Rh–O 7.1 per nm² at 2.04 Å", "structure": {"cell_A": [[5.302, 0.0, 0.0], [0.0, 5.302, 0.0], [0.0, 0.0, 50.4]], "symbols": "O W O O O O W O O W O O O O W O O W O O O O W O O W O O O O W O O W O O O O W O O W O O O O W O Rh Rh Rh Rh Rh Rh Rh Rh Rh Rh Rh Rh Rh Rh Rh Rh Rh Rh Rh Rh Rh Rh Rh Rh Rh Rh Rh Rh", "substrate_atoms": 48, "positions_from_the_learned_potential_A": [[5.3, 2.65, 6.97], [0.01, 2.65, 8.65], [3.95, 1.3, 8.93], [1.35, 1.3, 8.93], [1.35, 4.01, 8.92], [3.94, 4.0, 8.92], [2.66, 0.0, 9.34], [5.3, 2.66, 10.97], [2.65, 5.3, 11.06], [0.0, 2.65, 12.73], [3.98, 1.33, 12.99], [1.33, 1.33, 12.99], [1.33, 3.98, 12.99], [3.98, 3.98, 12.99], [2.65, 0.0, 13.24], [0.0, 2.65, 14.9], [2.65, 0.0, 15.0], [0.0, 2.65, 16.65], [3.98, 1.33, 16.91], [1.33, 1.33, 16.91], [1.33, 3.98, 16.91], [3.98, 3.98, 16.91], [2.65, 0.0, 17.16], [0.0, 2.65, 18.82], [2.65, 0.0, 18.92], [0.0, 2.65, 20.57], [3.98, 1.33, 20.83], [1.33, 1.33, 20.83], [1.33, 3.98, 20.83], [3.98, 3.98, 20.83], [2.65, 0.0, 21.08], [0.0, 2.65, 22.74], [2.65, 0.0, 22.84], [0.0, 2.65, 24.49], [3.98, 1.33, 24.75], [1.33, 1.33, 24.75], [1.33, 3.98, 24.75], [3.98, 3.98, 24.75], [2.65, 5.3, 24.93], [5.3, 2.66, 26.64], [2.66, 5.3, 26.77], [0.01, 2.65, 28.36], [3.91, 1.43, 28.72], [1.22, 1.26, 28.72], [1.39, 3.87, 28.73], [4.08, 4.04, 28.73], [2.66, 0.0, 28.75], [2.65, 0.01, 30.59], [1.32, 0.01, 43.43], [5.3, 1.34, 41.6], [3.97, 2.67, 39.69], [5.3, 1.34, 37.77], [3.97, 2.67, 35.87], [5.3, 1.34, 33.93], [3.99, 2.67, 32.1], [3.98, 0.01, 43.43], [2.65, 1.34, 41.6], [1.32, 2.67, 39.69], [2.64, 1.34, 37.77], [1.32, 2.67, 35.87], [2.65, 1.35, 33.96], [1.31, 2.66, 32.1], [1.32, 2.67, 43.43], [5.3, 3.99, 41.6], [3.97, 0.02, 39.69], [5.3, 3.99, 37.77], [3.98, 0.02, 35.85], [5.3, 3.99, 33.93], [4.02, 0.01, 32.09], [3.98, 2.67, 43.43], [2.65, 3.99, 41.6], [1.32, 0.02, 39.69], [2.64, 3.99, 37.77], [1.32, 0.02, 35.85], [2.65, 3.98, 33.96], [1.28, 0.01, 32.09]], "relaxed_positions_A": [[5.3, 2.65, 6.97], [0.01, 2.65, 8.65], [3.95, 1.3, 8.93], [1.35, 1.3, 8.93], [1.35, 4.01, 8.92], [3.94, 4.0, 8.92], [2.66, 0.0, 9.34], [5.3, 2.66, 10.97], [2.65, 5.3, 11.06], [0.0, 2.65, 12.73], [3.98, 1.33, 12.99], [1.33, 1.33, 12.99], [1.33, 3.98, 12.99], [3.98, 3.98, 12.99], [2.65, 0.0, 13.24], [0.0, 2.65, 14.9], [2.65, 0.0, 15.0], [0.0, 2.65, 16.65], [3.98, 1.33, 16.91], [1.33, 1.33, 16.91], [1.33, 3.98, 16.91], [3.98, 3.98, 16.91], [2.65, 0.0, 17.16], [0.0, 2.65, 18.82], [2.65, 0.0, 18.92], [0.0, 2.65, 20.57], [3.98, 1.33, 20.83], [1.33, 1.33, 20.83], [1.33, 3.98, 20.83], [3.98, 3.98, 20.83], [2.65, 0.0, 21.08], [0.0, 2.65, 22.74], [2.65, 0.0, 22.84], [0.0, 2.65, 24.49], [3.98, 1.33, 24.75], [1.33, 1.33, 24.75], [1.33, 3.98, 24.75], [3.98, 3.98, 24.75], [2.65, 5.3, 24.98], [5.3, 2.65, 26.65], [2.65, 5.3, 26.78], [0.0, 2.65, 28.37], [3.9, 1.45, 28.75], [1.2, 1.24, 28.74], [1.4, 3.85, 28.76], [4.1, 4.06, 28.75], [2.65, 0.0, 28.82], [2.65, 0.01, 30.64], [1.33, 0.01, 43.51], [5.3, 1.34, 41.67], [3.97, 2.67, 39.76], [5.3, 1.34, 37.85], [3.97, 2.67, 35.94], [5.3, 1.34, 34.02], [3.99, 2.67, 32.18], [3.98, 0.01, 43.51], [2.65, 1.34, 41.67], [1.32, 2.67, 39.76], [2.65, 1.34, 37.85], [1.32, 2.67, 35.94], [2.65, 1.35, 34.04], [1.31, 2.66, 32.18], [1.33, 2.66, 43.51], [5.3, 3.99, 41.67], [3.97, 0.01, 39.76], [5.3, 3.99, 37.85], [3.98, 0.01, 35.93], [5.3, 3.99, 34.02], [4.02, 0.01, 32.15], [3.98, 2.66, 43.51], [2.65, 3.99, 41.67], [1.32, 0.01, 39.76], [2.65, 3.99, 37.85], [1.32, 0.01, 35.93], [2.65, 3.98, 34.04], [1.28, 0.01, 32.15]], "largest_force_eV_per_A": 0.028}, "notes_on_the_results": {"warnings": ["Alone, the slab of WO₃ carries a field, by which its bare levels were moved 0.13 eV.", "WO₃'s bare levels, and so the dipole, are those of its partly filled plane, and may be far from a real surface's. So may the line-up, where the crystals hardly bond.", "The Fermi level has reached r²SCAN's own conduction band, whose carriers hold it back, so the barriers are less sure. The edges are read just behind the relaxed atoms.", "A negative barrier's size isn't reliable, since the edges were corrected after the charge had settled, and the k-mesh misses the band's extremum. It means that there is little or no barrier, and that the other is about the gap."]}, "run_times": ["structure search with the learned potential PET-MAD and D3 (76 atoms): 150 s on 16 vCPUs (AMD EPYC).", "r²SCAN+rVV10 potentials and edges of a bulk crystal in our DFT code (8 atoms): 8 s on 16 vCPUs (Intel Xeon).", "HSE06 band edges of a bulk crystal in our DFT code (8 atoms): 5 s on 16 vCPUs (AMD EPYC).", "r²SCAN+rVV10 relaxation of a slab in our DFT code, 3 runs (28 to 76 atoms): 39 to 242 s each on 16 vCPUs (AMD EPYC).", "r²SCAN+rVV10 single point of a slab in our DFT code, 3 runs (28 to 76 atoms): 28 to 132 s each on 16 vCPUs (AMD EPYC)."]}